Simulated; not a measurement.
{"formula": "KEu2Cl6", "space_group": "P-31m", "property": "orbital make-up of the electronic states", "method": {"name": "r²SCAN+rVV10, with Löwdin's projections of the states", "program": "our DFT code", "known_error": "In our tests on 61 crystals, our DFT code and VASP agreed within 0.05 eV on a centre and 1 point on a share nine times in ten, but another choice of orbitals often changes a share by 10 to 60% of itself, and typically moves a centre by 0.1 eV, or by 0.3 for an early metal's d and 0.7 for a metal's p."}, "notes": ["Our DFT code projects the states on free atoms' orbitals, made orthogonal by Löwdin's method, and our own script averages over energy, so counts and shares are approximate.", "A shell's centre is the mean energy of the middle 80% of its filled states, over all its element's atoms, and its marks are the means around their 10% and 90% points. Its count includes its share of the bonds, so a formally empty shell has one too.", "Energies are from the Fermi level, and states are counted down to −12 eV, or −17 for K 3p, Eu 5d and Cl 3p. A shell may have gaps between its marks, so its centre is a mean and needn't be a level. Weight in a distant band can pull a mark far out, and the centre too.", "Densities of states are of both spins, and are converged to about 5%, except beside narrow peaks and in dips. Those at the Fermi level are averaged over about 0.1 eV, so beside a steep edge they take in its tail.", "The empty d shell of K isn't projected on, though those of Ca, Sr and Ba are. So the other atoms' figures take in part of that weight, and can read up to about a fifth higher than they would beside one of those three.", "The rest of the states lies in shells that aren't named, such as most elements' outer s, or in no orbital, as between the atoms. Most metals' empty p shells aren't projected on, so their neighbours' counts and shares take in part of that weight.", "The d shell of Eu is wide enough to take in part of the neighbours' states, so its weight in the filled states and at the Fermi level can be too high.", "These states are calculated without spin–orbit coupling, which would split Eu 4f.", "The remaining notes are on the crystal's structure and ground state.", "r²SCAN can make the volume of a compound of divalent Eu 5% too small."], "caution": "The crystal's structure or ground state is in some doubt; see the notes after the results.", "structure": {"cell": {"a": 7.271, "c": 6.292}, "sites": [["K", "1a", 0, 0, 0], ["Eu", "2d", "1/3", "2/3", 0.5], ["Cl", "6k", 0.3629, 0, 0.2605]], "relaxed_in": "r²SCAN+rVV10", "starting_structure": "a guess, made by putting other elements into another crystal's structure, and relaxing or resizing it with learned potentials"}, "values": {"filled_shells": {"K 3p": {"electrons_per_atom": 6.0, "centre_eV": -12.9, "lower_mark_eV": -12.9, "upper_mark_eV": -12.9}, "Eu 5d": {"electrons_per_atom": 1.4, "centre_eV": null, "lower_mark_eV": null, "upper_mark_eV": -2.9}, "Eu 4f": {"electrons_per_atom": 6.5, "centre_eV": -0.71, "lower_mark_eV": -1.2, "upper_mark_eV": -0.3}, "Cl 3p": {"electrons_per_atom": 5.5, "centre_eV": -3.06, "lower_mark_eV": -3.8, "upper_mark_eV": -2.4}}, "states_at_the_fermi_level_per_eV_per_atom": 1.04, "mean_states_per_eV_per_atom_in_ranges_from_the_fermi_level": {"−1.5 to 0 eV": 0.96, "−0.3 to 0 eV": 0.36, "0 to 0.3 eV": 0.38, "0 to 1.5 eV": 0.076}, "shares_at_the_fermi_level_percent": {"Eu 4f": 95, "Cl 3p": 5, "the rest": 1}, "states_at_the_fermi_level_per_eV_per_atom_of_its_element": {"Eu 5d": 0.003, "Eu 4f": 4.43, "Cl 3p": 0.075}}, "ground_state": {"method": "r²SCAN+rVV10", "program": "our DFT code", "energy_above_hull_meV_per_atom": 37, "magnetic_order": "ferromagnetic", "kind_of_order_is_decided_in_this_method": false}, "notes_on_the_results": {"notes": ["Part of Eu 5d lies far down, among the s bands, which pull its lower mark down to −15.2 eV, and can pull its centre too, which comes out at −5.64 eV, so neither is given as a value.", "Within 1.5 eV of the Fermi level the density of states, per eV and atom and averaged over about 0.1 eV, is highest (2.92) at −0.50 eV. It stays above half of that from −0.62 to −0.43 eV. Within 1.5 eV of the Fermi level it is lowest (0.000) at the upper end of that range.", "The remaining notes are on the crystal's structure and ground state.", "The magnetic order is undecided, since the lowest states are too close to rank with confidence.", "r²SCAN puts europium's filled 4f states too high, which often closes a gap, and then makes its magnetic order unreliable. In that functional the crystal's electrons nearly fill whole bands, so the real one may well be a semiconductor.", "r²SCAN+rVV10 can choose the wrong magnetic order in a metal."]}, "run_times": {"this_property": ["Our DFT code, r²SCAN+rVV10 single point with density of states (9 atoms, 6×6×6 k-mesh, 11×11×11 k-mesh for the density of states, spin-polarised): 80 s on 16 vCPUs (Intel Xeon)."]}}